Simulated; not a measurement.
{"formula": "Rb2GaTe3O12", "space_group": "R-3m", "property": "orbital make-up of the electronic states", "method": {"name": "r²SCAN, with Löwdin's projections of the states", "program": "our DFT code", "known_error": "In our tests on 61 crystals, our DFT code and VASP agreed within 0.05 eV on a centre and 1 point on a share nine times in ten, but another choice of orbitals often changes a share by 10 to 60% of itself, and typically moves a centre by 0.1 eV, or by 0.3 for an early metal's d and 0.7 for a metal's p."}, "notes": ["Our DFT code projects the states on free atoms' orbitals, made orthogonal by Löwdin's method, and our own script averages over energy, so counts and shares are approximate.", "A shell's centre is the mean energy of the middle 80% of its filled states, over all its element's atoms, and its marks are the means around their 10% and 90% points. Its count includes its share of the bonds, so a formally empty shell has one too.", "What a shell has below the lowest energy that is counted, as in the 2s bands of N, O and F, is left out, so its count can be short.", "Energies are from the Fermi level, and states are counted down to −12 eV, or −17 for Rb 4p, Ga 4s and Te 5s. A shell may have gaps between its marks, so its centre is a mean and needn't be a level. Weight in a distant band can pull a mark far out, and the centre too.", "Densities of states are of both spins, and are converged to about 5%, except beside narrow peaks and in dips. Those at the Fermi level are averaged over about 0.1 eV, so beside a steep edge they take in its tail.", "The empty d shell of Rb isn't projected on, though those of Ca, Sr and Ba are. So the other atoms' figures take in part of that weight, and can read up to about a fifth higher than they would beside one of those three.", "The rest of the states lies in shells that aren't named, such as most elements' outer s, or in no orbital, as between the atoms. Most metals' empty p shells aren't projected on, so their neighbours' counts and shares take in part of that weight.", "These states are calculated without spin–orbit coupling, which would split Rb 4p and Te 5p.", "The remaining notes are on the crystal's structure and ground state.", "Without a U, r²SCAN can turn an insulating oxide or halide with moments into a metal.", "r²SCAN can give a metal moments that are too large, or that the real one lacks, and can choose the wrong order."], "structure": {"cell": {"a": 7.223, "c": 17.12}, "sites": [["Rb", "6c", 0, 0, 0.371], ["Ga", "3a", 0, 0, 0], ["Te", "9d", 0.5, 0, 0.5], ["O", "18h", 0.1331, 0.8669, 0.9396], ["O", "18h", 0.1314, 0.8686, 0.191]], "relaxed_in": "r²SCAN", "starting_structure": "a guess, made by putting other elements into another crystal's structure, and relaxing or resizing it with learned potentials"}, "values": {"filled_shells": {"Rb 4p": {"electrons_per_atom": 6.0, "centre_eV": -8.36, "lower_mark_eV": -8.4, "upper_mark_eV": -8.3}, "Ga 4s": {"electrons_per_atom": 0.5, "centre_eV": -6.23, "lower_mark_eV": -9.4, "upper_mark_eV": -3.5}, "Ga 4p": {"electrons_per_atom": 0.8, "centre_eV": -4.17, "lower_mark_eV": -8.1, "upper_mark_eV": -1.9}, "Te 5s": {"electrons_per_atom": 0.7, "centre_eV": -9.77, "lower_mark_eV": -11.4, "upper_mark_eV": -5.8}, "Te 5p": {"electrons_per_atom": 1.3, "centre_eV": -5.7, "lower_mark_eV": -8.5, "upper_mark_eV": -3.1}, "O 2p": {"electrons_per_atom": 5.0, "centre_eV": -2.39, "lower_mark_eV": -6.3, "upper_mark_eV": -0.6}}, "states_at_the_fermi_level_per_eV_per_atom": 0.33, "mean_states_per_eV_per_atom_in_ranges_from_the_fermi_level": {"−1.5 to 0 eV": 0.82, "−0.3 to 0 eV": 0.36, "0 to 0.3 eV": 0.18, "0 to 1.5 eV": 0.037}, "shares_at_the_fermi_level_percent": {"O 2p": 98, "Te 5p": 1, "the rest": 2}, "states_at_the_fermi_level_per_eV_per_atom_of_its_element": {"Ga 4s": 0.0, "Ga 4p": 0.012, "Te 5s": 0.001, "Te 5p": 0.01, "O 2p": 0.48}}, "ground_state": {"method": "r²SCAN", "program": "our DFT code", "energy_above_hull_meV_per_atom": 11, "magnetic_order": "ferromagnetic"}, "notes_on_the_results": {"notes": ["Within 1.5 eV of the Fermi level the density of states, per eV and atom and averaged over about 0.1 eV, is highest (1.18) at −1.20 eV. It stays above half of that from −2.68 to −0.28 eV, which reaches beyond those 1.5 eV. Within 1.5 eV of the Fermi level it is lowest (0.000) at +1.10 eV.", "The remaining notes are on the crystal's structure and ground state.", "The ground state's Fermi level lies about 0.2 eV below a gap of about 1.7 eV, with 1 hole between them for every 18 atoms."]}, "run_times": {"this_property": ["Our DFT code, r²SCAN single point with density of states (18 atoms, 6×6×6 k-mesh, 11×11×11 k-mesh for the density of states, spin-polarised): 1.7 min on 16 vCPUs (Intel Xeon)."]}}